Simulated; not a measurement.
{"reaction": "ScBr3 + SiH(CH3)3 → ScHBr2 + SiBr(CH3)3", "what": "Exchange of ligands in the gas: Br on Sc changes places with H on the Si of SiH(CH3)3.", "about": "One reaction of two uncharged molecules in the gas. The first is a precursor for atomic layer or chemical vapour deposition, a fragment of one or the product of its earlier exchanges, and the other a co-reactant, etchant, by-product or radical that it may meet. Such reactions run where doses overlap, and are only analogues of those on a surface. The reaction was listed by rule, so the same pair may react faster in another way, and its molecules may never have been made. Each is taken as a monomer, though some, such as BH3 and many of Al's, dimerise. Formulas show which atoms are joined, and no multiple bonds.", "method": {"program": "PySCF 2.15.1, in Gaussian basis sets with density fitting. Elements beyond Kr have scalar-relativistic core potentials, and lighter ones no relativity.", "search": "The learned potential OrbMol-v2 searched each molecule's shapes, conformers and spins. It sought the path from random guesses with the bonds half made, and by drawing the free molecules together, and followed each saddle down on both sides. Isomers of one complex are taken to interconvert freely.", "structures": "The lowest few forms of each molecule and the lowest path's saddles were relaxed in ωB97X-D3(BJ), in def2-TZVP with def2-SVP on C and H. So were that path's intermediates, and the reactants' complex and the deepest one where the potential binds them by over 34 kJ/mol, in one whole spin. That functional also gave the harmonic vibrations (by finite differences), the dipoles, the Mayer bond orders and the Hirshfeld charges, whose free atoms are spherical, spin-restricted Hartree–Fock ones.", "energies": "Single points on those structures in def2-TZVPD, with no counterpoise correction. ωB97M-V is the main method, and each molecule has the spin that is lowest in it. Open shells are unrestricted, and so is a singlet saddle, pair's complex or molecule with a partly filled d shell, where ωB97X-D3(BJ) finds that lower. Those states were tested for stability only in that functional, from which the others start. The d⁰ molecules of Cr, Ru and Os were tested too, unless a doubt says otherwise, but are taken as open shells only where all four functionals prefer that by 8 kJ/mol or more, since exact exchange favours it. Other singlet molecules are restricted and untested. r²SCAN has no exact exchange, and usually puts barriers too low. Spin–orbit coupling is left out, but for the levels of free O, OH and halogen atoms, which are from separate first-order PBE0 runs in our DFT code.", "CCSD(T)": "On restricted Hartree–Fock orbitals with a frozen core, in def2-TZVPP, plus MP2's change on going to def2-QZVPP. It isn't extrapolated to a complete basis. Transition metals' outer s and p shells, and the d shells of Ga to Br and In to I, are correlated in these valence bases with no counterpoise correction, which overbinds their saddles and complexes (by up to 26 kJ/mol, or 39%, in a few tests in MP2).", "thermal_terms": "Ideal gases at 1 bar, of rigid rotors with unscaled harmonic vibrations, each in one conformer. The entropy of modes under about 100 cm⁻¹ is damped by Grimme's formula. All the methods share these terms.", "rates": "Transition-state theory from the free reactants over each saddle, with Eckart's tunnelling. That is in series with their meeting, as hard spheres 5 Å across, and with the products' parting, by detailed balance with such a meeting (or for a single product, with its falling apart at kT/h). They're forward rates, in the limit of high pressure, with any complex in a steady state. An error of 10 kJ/mol changes one eightfold at 300 °C. The shared entropies' error can be tenfold too, and isn't in the spread."}, "known_errors": ["Against measurements on small molecules, ωB97M-V missed three of our five marks. Its reaction enthalpies are off by 7 kJ/mol on average (8%) in 27 cases with no transition metal, which passed, and by 20 (24%) in 14 with one, which missed. Its 16 rates of abstraction are off threefold on average, which passed. Its 12 other rates are off twentyfold, and their changes between like cases by 106%, which missed. The worst are its only two of transition metals: Ti(NMe2)4 with NH3 is ten million times too slow, for no known reason, and Fe(CO)4 with H2, which changes spin, 20,000 times too fast. Its 20 activation energies are off by 7 kJ/mol (42%), which missed. In that order CCSD(T), which lacks that Ti case, is off by 6%, 16%, elevenfold, eightfold and 21%. Four more cases have no calculated rate. Nearly all the rates are of silanes and germanes, and none is of Mo, W, Ru, Rh or Ir, nor of an exchange between centres, a silylation, an addition to an oxo or a transfer of O.", "In 47 random cases with a rate, most of them small, a separate search from other random starts gave one over ten times higher in 1 (2%), by 300,000 times, and over ten times lower in 2.", "DFT refines only the potential's lowest saddle for a stage, unless that fails. "], "molecules": {"ScBr3": {"spin": "singlet", "reacting_bonds": ["Sc–Br 2.41 Å, order 1.12"], "charges_e": ["Sc +0.59"], "dipole_D": 0.01, "symmetry_number": 6}, "SiH(CH3)3": {"spin": "singlet", "reacting_bonds": ["Si–H 1.49 Å, order 0.94"], "charges_e": ["Si +0.36"], "dipole_D": 0.64, "symmetry_number": 3}, "ScHBr2": {"spin": "singlet", "reacting_bonds": ["Sc–H 1.78 Å, order 0.97"], "charges_e": ["Sc +0.65"], "dipole_D": 0.44, "symmetry_number": 2}, "SiBr(CH3)3": {"spin": "singlet", "reacting_bonds": ["Si–Br 2.24 Å, order 1.06"], "charges_e": ["Si +0.37"], "dipole_D": 2.55, "symmetry_number": 3}}, "reaction_enthalpy_at_298_K_kJ_mol": {"ωB97M-V": 102.6, "PW6B95-D3(BJ)": 114.1, "PBE0-D3(BJ)": 111.3, "r²SCAN-D4": 118.5, "CCSD(T)": 117.3, "range": "15.9 kJ/mol, 14% of their mean size", "signs": "agree"}, "of_which_zero_point_kJ_mol": -7.0, "reaction_entropy_at_298_K_J_mol_K": 13.9, "ωB97M-V_reaction_free_energy_at_1_bar_kJ_mol": {"100 °C": 96.9, "200 °C": 94.5, "300 °C": 92.0, "400 °C": 89.2}, "paths": [{"whole_spin": "singlet", "tries": 64, "path": "The lowest found. A lower one may exist.", "stages": [{"no_barrier": "On the potential the free products can fall together into the reactants' complex with no barrier. ωB97X-D3(BJ) single points at 22 places on that approach, from +2 to -212 kJ/mol over those molecules in their lowest spins, show none over 4 kJ/mol, though one between two of them wouldn't show, and that functional and basis tend to bind more than ωB97M-V does."}], "lowest_complexes_found": [{"what": "the reactants' complex", "enthalpy_over_the_free_reactants_at_298_K_kJ_mol": {"ωB97M-V": -75.4, "PW6B95-D3(BJ)": -77.8, "PBE0-D3(BJ)": -79.6, "r²SCAN-D4": -75.2, "range": "4.4 kJ/mol, 6% of their mean size", "signs": "agree"}, "entropy_at_298_K_J_mol_K": -144.5, "parting": ["Sc–Br 2.44 Å, order 1.02", "Si–H 1.53 Å, order 0.63"], "forming": ["Sc–H 1.98 Å, order 0.31", "Si–Br 3.94 Å, order 0.00"], "other_bonds_between_the_two": ["Sc–Si 3.26 Å, order 0.18"], "charge_on_the_first_reactants_atoms_e": -0.23}]}], "rates": {"no_saddle": "The methods enter only by the reaction's free energy, so their agreement says nothing of the rate's error.", "°C": [100, 200, 300, 400], "log10_rate_constant_cm3_per_molecule_and_s": {"ωB97M-V": [-23.2, -20.0, -17.9, -16.4], "PW6B95-D3(BJ)": [-24.8, -21.3, -19.0, -17.3], "PBE0-D3(BJ)": [-24.4, -21.0, -18.7, -17.1], "r²SCAN-D4": [-25.4, -21.8, -19.4, -17.7], "CCSD(T)": [-25.2, -21.6, -19.3, -17.6], "range": [2.2, 1.8, 1.5, 1.3]}, "ωB97M-V_log10_chance_per_collision": [-13.6, -10.5, -8.5, -7.0], "ωB97M-V_limited_at_300_°C_by": "the products' parting, so this is only a ceiling, and the need to line up can make the real rate far lower"}, "run_times": ["search over shapes, conformers and spins, with the learned potential OrbMol-v2, 4 runs (4 to 14 atoms): 11 to 24 s each on 4 vCPUs (AMD EPYC, Intel Xeon).", "ωB97X-D3(BJ) relaxations and vibrations, and single points in four functionals, in PySCF, 2 runs (4 to 14 atoms): 132 to 256 s each on 8 vCPUs (AMD EPYC).", "ωB97X-D3(BJ) relaxations and vibrations, and single points in four functionals, in PySCF, 2 runs (4 to 14 atoms): 103 to 213 s each on 4 vCPUs (AMD EPYC).", "search for a reaction's path, with the learned potential OrbMol-v2 (18 atoms): 498 s on 16 vCPUs (AMD EPYC).", "ωB97X-D3(BJ) single points along a path, in PySCF (18 atoms): 630 s on 16 vCPUs (Intel Xeon).", "ωB97X-D3(BJ) relaxation of a complex, its vibrations, and single points in four functionals, in PySCF (18 atoms): 1,918 s on 16 vCPUs (Intel Xeon).", "CCSD(T) in a triple-zeta basis, and MP2 in that and a quadruple-zeta one, in PySCF, 3 runs (4 to 14 atoms): 116 to 525 s each on 8 vCPUs (AMD EPYC, Intel Xeon).", "CCSD(T) in a triple-zeta basis, and MP2 in that and a quadruple-zeta one, in PySCF (14 atoms): 935 s on 16 vCPUs (AMD EPYC)."]}